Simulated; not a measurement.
{"series": "A film of polar (Pca2₁) Hf₀.₅Zr₀.₅O₂ (001), 8 cation planes thick, at the polar bulk's lattice, between Si-ended MoSi₂(001) electrodes, polarised upwards, with one O vacancy", "what_changes": "the defect's depth, from the bottom", "about": "These values are gathered from the members' own records, and the series may have further members that aren't given here. A pair of members is compared in the methods that have both. The methods disagree on it if two put it in opposite orders, each by more than any stated margin, and it's otherwise too close to tell if one is within that margin. Signs are counted likewise. A percentage is null where the mean size is within the margin. Agreement between methods doesn't show that they're right.", "quantities": [{"quantity": "the energy to make the defect, in eV, against half of O₂", "methods_and_checks": ["Each is a shorted, periodic stack at 0 K, relaxed in r²SCAN+rVV10 in VASP from one domain, with interfaces that the learned potential PET-MAD proposed. The other methods are single points on that structure. The electrodes are strained onto the film, by amounts and in cells that can differ between members. An alloy is one ordered arrangement. A stack with an electrode of pure Fe, Co or Ni has collinear spin, and any other has no spin, even if it's magnetic. A defect can trade electrons with the electrodes, and a charged one is then a sheet of charge, which can cost more than a dilute one would. These energies have no measured values to be checked against. Faces of nearly the same energy can have very different barriers, and the search can miss a lower one. Between HfO₂, Hf₀.₅Zr₀.₅O₂ and ZrO₂ on one electrode, beyond the usual shift between those films, 30% of the barriers differed by over 0.25 eV (14% of their mean), and the worst by 2.5 eV, which can reverse the change on switching. So such a difference may come from the face that was found, and not from the film or electrode."], "members": [{"member": "in the outermost layer at the bottom face", "note": "There is one in 53 Å², and the emptied site is -1.7 Å above the bottom cation plane. It has doubts on a distorted electrode.", "r²SCAN+rVV10": 4.24, "PBEsol": 3.94, "LDA": 4.41, "RPBE": 3.39}, {"member": "in the outermost layer at the top face", "note": "There is one in 53 Å², and the emptied site is 17.7 Å above the bottom cation plane. It has doubts on a distorted electrode.", "r²SCAN+rVV10": 4.73, "PBEsol": 4.3, "LDA": 4.71, "RPBE": 3.94}], "agreement": {"margin": 0.05, "all methods": {"on_each_member's_sign": {"agree": 2, "disagree": 0}, "on_each_pair's_order": {"agree": 1, "disagree": 0}}, "PBEsol against r²SCAN+rVV10": {"on_each_member's_sign": {"agree": 2, "disagree": 0}, "on_each_pair's_order": {"agree": 1, "disagree": 0}, "mean_difference": -0.365, "mean_absolute_difference_as_percent_of_the_mean_size": 8.1, "mean_absolute_difference_in_changes_between_members_as_percent_of_their_mean_size": 26.5}, "LDA against r²SCAN+rVV10": {"on_each_member's_sign": {"agree": 2, "disagree": 0}, "on_each_pair's_order": {"agree": 1, "disagree": 0}, "mean_difference": 0.075, "mean_absolute_difference_as_percent_of_the_mean_size": 2.1, "mean_absolute_difference_in_changes_between_members_as_percent_of_their_mean_size": 38.8}, "RPBE against r²SCAN+rVV10": {"on_each_member's_sign": {"agree": 2, "disagree": 0}, "on_each_pair's_order": {"agree": 1, "disagree": 0}, "mean_difference": -0.82, "mean_absolute_difference_as_percent_of_the_mean_size": 18.3, "mean_absolute_difference_in_changes_between_members_as_percent_of_their_mean_size": 12.2}}}]}